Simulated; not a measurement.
{"series": "Adsorption of oxidants on hydroxylated monoclinic HfO₂(001), with 7.6 bridging OH per nm²", "what_changes": "the oxidant", "about": "These values are gathered from the members' own records, and the series may have further members that aren't given here. A pair of members is compared in the methods that have both. The methods disagree on it if two put it in opposite orders, each by more than any stated margin, and it's otherwise too close to tell if one is within that margin. Signs are counted likewise. A percentage is null where the mean size is within the margin. Agreement between methods doesn't show that they're right.", "quantities": [{"quantity": "adsorption energy, in eV", "methods_and_checks": ["Plane-wave PAW DFT, with one adsorbate in a periodic slab's cell. A learned potential proposed the poses, r²SCAN+rVV10 relaxed the best, and the other functionals took its lowest structure, which they relaxed again on metals and left as it was elsewhere, so another form may be lower in them. Each value is for the lowest structure found in which the adsorbate stays whole, counted from the clean slab and the free adsorbate, and is negative for binding. A member that reacted in every start, or in effect in its lowest structure, is missing. Reactions weren't searched for and no barrier was calculated, so a member with no remark on a lower product may be only metastable too. Members can also differ in their cell, as each one's coverage shows, and unlike surfaces in their slab's thickness and in how fully they're ended."], "members": [{"member": "H2O", "note": "0.9 per nm²; O bonded to the surface's Hf at 2.34 Å, hydrogen-bonded; its class is unchecked against measurements", "r²SCAN+rVV10": -1.01, "rev-vdW-DF2": -0.84, "RPBE-D3": -0.73, "HSE06-D3": -0.88, "ωB97M-V": -0.97}, {"member": "H2O2", "note": "0.9 per nm²; O bonded to the surface's Hf at 2.38 Å, hydrogen-bonded; its class is unchecked against measurements", "r²SCAN+rVV10": -1.29, "rev-vdW-DF2": -1.11, "RPBE-D3": -0.92, "HSE06-D3": -1.12, "ωB97M-V": -1.18}, {"member": "O2", "note": "0.9 per nm²; O partly bonded to the surface's Hf at 3.01 Å, hydrogen-bonded; its class is unchecked against measurements", "r²SCAN+rVV10": -0.22, "rev-vdW-DF2": -0.13, "RPBE-D3": -0.1, "HSE06-D3": -0.13, "ωB97M-V": -0.19}, {"member": "O3", "note": "0.9 per nm²; O bonded to the surface's Hf at 2.33 Å, hydrogen-bonded; its class is unchecked against measurements", "r²SCAN+rVV10": -0.72, "rev-vdW-DF2": -0.59, "RPBE-D3": -0.37, "HSE06-D3": -0.45, "ωB97M-V": -0.4}, {"member": "N2O", "note": "0.9 per nm²; O bonded to the surface's Hf at 2.59 Å; its class is unchecked against measurements", "r²SCAN+rVV10": -0.41, "rev-vdW-DF2": -0.27, "RPBE-D3": -0.15, "HSE06-D3": -0.34, "ωB97M-V": -0.45}, {"member": "CO2", "note": "0.9 per nm²; O bonded to the surface's Hf at 2.16 Å, hydrogen-bonded, with 1 Hf–O bond of the slab opened; its class is unchecked against measurements", "r²SCAN+rVV10": -0.73, "rev-vdW-DF2": -0.49, "RPBE-D3": -0.06, "HSE06-D3": -0.76, "ωB97M-V": -0.75}], "agreement": {"margin": 0.05, "all methods": {"on_each_member's_sign": {"agree": 6, "disagree": 0}, "on_each_pair's_order": {"agree": 10, "disagree": 2, "too_close_to_tell": 3}}, "rev-vdW-DF2 against r²SCAN+rVV10": {"on_each_member's_sign": {"agree": 6, "disagree": 0}, "on_each_pair's_order": {"agree": 14, "disagree": 0, "too_close_to_tell": 1}, "mean_difference": 0.158, "mean_absolute_difference_as_percent_of_the_mean_size": 21.7, "mean_absolute_difference_in_changes_between_members_as_percent_of_their_mean_size": 13.0}, "RPBE-D3 against r²SCAN+rVV10": {"on_each_member's_sign": {"agree": 6, "disagree": 0}, "on_each_pair's_order": {"agree": 11, "disagree": 1, "too_close_to_tell": 3}, "mean_difference": 0.342, "mean_absolute_difference_as_percent_of_the_mean_size": 46.8, "mean_absolute_difference_in_changes_between_members_as_percent_of_their_mean_size": 44.0}, "HSE06-D3 against r²SCAN+rVV10": {"on_each_member's_sign": {"agree": 6, "disagree": 0}, "on_each_pair's_order": {"agree": 14, "disagree": 0, "too_close_to_tell": 1}, "mean_difference": 0.117, "mean_absolute_difference_as_percent_of_the_mean_size": 17.4, "mean_absolute_difference_in_changes_between_members_as_percent_of_their_mean_size": 25.7}, "ωB97M-V against r²SCAN+rVV10": {"on_each_member's_sign": {"agree": 6, "disagree": 0}, "on_each_pair's_order": {"agree": 13, "disagree": 0, "too_close_to_tell": 2}, "mean_difference": 0.0733, "mean_absolute_difference_as_percent_of_the_mean_size": 12.8, "mean_absolute_difference_in_changes_between_members_as_percent_of_their_mean_size": 30.7}}}]}